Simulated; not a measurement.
{"series": "Adsorption of AlEt3 on H-ended Si", "what_changes": "the face", "about": "These values are gathered from the members' own records, and the series may have further members that aren't given here. A pair of members is compared in the methods that have both. The methods disagree on it if two put it in opposite orders, each by more than any stated margin, and it's otherwise too close to tell if one is within that margin. Signs are counted likewise. A percentage is null where the mean size is within the margin. Agreement between methods doesn't show that they're right.", "quantities": [{"quantity": "adsorption energy, in eV", "methods_and_checks": ["Plane-wave PAW DFT, with one adsorbate in a periodic slab's cell. A learned potential proposed the poses, r²SCAN+rVV10 relaxed the best, and the other functionals took its lowest structure, which they relaxed again on metals and left as it was elsewhere, so another form may be lower in them. Each value is for the lowest structure found in which the adsorbate stays whole, counted from the clean slab and the free adsorbate, and is negative for binding. A member that reacted in every start, or in effect in its lowest structure, is missing. Reactions weren't searched for and no barrier was calculated, so a member with no remark on a lower product may be only metastable too. Members can also differ in their cell, as each one's coverage shows, and unlike surfaces in their slab's thickness and in how fully they're ended."], "members": [{"member": "Si(100)-(2×1), with one H on each dimer atom", "note": "0.8 per nm²; Al partly bonded to the surface's H at 1.97 Å; counted from the monomer, though its vapour can be largely dimers; its class is unchecked against measurements", "r²SCAN+rVV10": -0.68, "rev-vdW-DF2": -0.67, "RPBE-D3": -0.62, "HSE06-D3": -0.84, "ωB97M-V": -0.78}, {"member": "Si(110), with one H on each top Si atom", "note": "0.8 per nm²; no bond to the surface; counted from the monomer, though its vapour can be largely dimers; its class is unchecked against measurements", "r²SCAN+rVV10": -0.6, "rev-vdW-DF2": -0.61, "RPBE-D3": -0.57, "HSE06-D3": -0.74, "ωB97M-V": -0.71}, {"member": "Si(111), with one H on each top Si atom", "note": "0.9 per nm²; Al partly bonded to the surface's H at 2.13 Å; counted from the monomer, though its vapour can be largely dimers; its class is unchecked against measurements", "r²SCAN+rVV10": -0.56, "rev-vdW-DF2": -0.59, "RPBE-D3": -0.57, "HSE06-D3": -0.75, "ωB97M-V": -0.67}], "agreement": {"margin": 0.05, "all methods": {"on_each_member's_sign": {"agree": 3, "disagree": 0}, "on_each_pair's_order": {"agree": 0, "disagree": 0, "too_close_to_tell": 3}}, "rev-vdW-DF2 against r²SCAN+rVV10": {"on_each_member's_sign": {"agree": 3, "disagree": 0}, "on_each_pair's_order": {"agree": 2, "disagree": 0, "too_close_to_tell": 1}, "mean_difference": -0.01, "mean_absolute_difference_as_percent_of_the_mean_size": 2.7, "mean_absolute_difference_in_changes_between_members_as_percent_of_their_mean_size": 33.3}, "RPBE-D3 against r²SCAN+rVV10": {"on_each_member's_sign": {"agree": 3, "disagree": 0}, "on_each_pair's_order": {"agree": 0, "disagree": 0, "too_close_to_tell": 3}, "mean_difference": 0.0267, "mean_absolute_difference_as_percent_of_the_mean_size": 5.4, "mean_absolute_difference_in_changes_between_members_as_percent_of_their_mean_size": 58.3}, "HSE06-D3 against r²SCAN+rVV10": {"on_each_member's_sign": {"agree": 3, "disagree": 0}, "on_each_pair's_order": {"agree": 2, "disagree": 0, "too_close_to_tell": 1}, "mean_difference": -0.163, "mean_absolute_difference_as_percent_of_the_mean_size": 26.6, "mean_absolute_difference_in_changes_between_members_as_percent_of_their_mean_size": 41.7}, "ωB97M-V against r²SCAN+rVV10": {"on_each_member's_sign": {"agree": 3, "disagree": 0}, "on_each_pair's_order": {"agree": 2, "disagree": 0, "too_close_to_tell": 1}, "mean_difference": -0.107, "mean_absolute_difference_as_percent_of_the_mean_size": 17.4, "mean_absolute_difference_in_changes_between_members_as_percent_of_their_mean_size": 8.3}}}]}